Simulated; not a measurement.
{"formula": "Sc3Ni7B2", "space_group": "P6_3/mmc", "property": "Bader charges", "method": {"name": "r²SCAN, with Bader's analysis of the density", "program": "our DFT code", "known_error": "In our tests on over 100 crystals, our DFT code's and VASP's mean charges of an element differed by 0.01 e in the median, and by about 0.3 e at most, in perchlorates, where our DFT code's match a calculation with all the electrons."}, "notes": ["Sites are numbered by element in the order of the structure's list, and are given only where an element's atoms differ by 0.05 e or more.", "A Bader charge is not an oxidation state: in a salt it's usually smaller, and in an alloy it also counts how the atoms share the space.", "Our own script averages the atoms' charges, and gives any maximum of the density on a bond between two like atoms of a non-metal or metalloid to those atoms.", "Electrons between the atoms, as in an electride, count as an atom's unless the density has a maximum there."], "values": {"mean_charges_e": {"Sc": 1.55, "Ni": -0.57, "B": -0.31}, "charges_of_unlike_sites_e": {"Sc1": 1.62, "Sc2": 1.51, "Ni1": -0.75, "Ni2": -0.54}, "mean_basin_volumes_Å3": {"Sc": 10.7, "Ni": 13.6, "B": 7.8}}, "structure": {"cell": {"a": 4.886, "c": 13.823}, "sites": [["Sc", "2c", "1/3", "2/3", 0.25], ["Sc", "4f", "1/3", "2/3", 0.0329], ["Ni", "2a", 0, 0, 0], ["Ni", "12k", 0.1661, 0.3322, 0.6462], ["B", "2b", 0, 0, 0.25], ["B", "2d", "1/3", "2/3", 0.75]], "relaxed_in": "r²SCAN", "starting_structure": "a guess, made by putting other elements into another crystal's structure, and relaxing or resizing it with learned potentials"}, "ground_state": {"method": "r²SCAN", "program": "our DFT code", "energy_above_hull_meV_per_atom": 0, "magnetic_order": "none"}, "run_times": {"this_property": ["Our DFT code, r²SCAN single point with Bader charges (24 atoms, 400 k-points): 28 s on 16 vCPUs (AMD EPYC)."]}}